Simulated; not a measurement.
{"formula": "Ba3Au3Zn8", "space_group": "Immm", "property": "Bader charges", "method": {"name": "r²SCAN, with Bader's analysis of the density", "program": "our DFT code", "known_error": "In our tests on over 100 crystals, our DFT code's and VASP's mean charges of an element differed by 0.01 e in the median, and by about 0.3 e at most, in perchlorates, where our DFT code's match a calculation with all the electrons."}, "notes": ["Sites are numbered by element in the order of the structure's list, and are given only where an element's atoms differ by 0.05 e or more.", "A Bader charge is not an oxidation state: in a salt it's usually smaller, and in an alloy it also counts how the atoms share the space.", "Our own script averages the atoms' charges, and gives any maximum of the density on a bond between two like atoms of a non-metal or metalloid to those atoms.", "Electrons between the atoms, as in an electride, count as an atom's unless the density has a maximum there.", "The values leave out spin–orbit coupling."], "caution": "The crystal's structure or ground state is in some doubt; see the notes after the results.", "structure": {"cell": {"a": 4.47, "b": 11.552, "c": 12.749}, "sites": [["Ba", "2a", 0, 0, 0], ["Ba", "4i", 0, 0, 0.3201], ["Au", "2d", 0.5, 0, 0.5], ["Au", "4h", 0, 0.275, 0.5], ["Zn", "8l", 0, 0.2834, 0.102], ["Zn", "8l", 0, 0.2977, 0.2992]], "relaxed_in": "r²SCAN", "starting_structure": "a guess, made by putting other elements into a known structure and scaling its cell"}, "values": {"mean_charges_e": {"Ba": 1.26, "Au": -1.04, "Zn": -0.08}, "charges_of_unlike_sites_e": {"Ba1": 1.31, "Ba2": 1.24, "Au1": -0.96, "Au2": -1.07, "Zn1": 0.06, "Zn2": -0.23}, "mean_basin_volumes_Å3": {"Ba": 28.9, "Au": 28.5, "Zn": 19.6}}, "ground_state": {"method": "r²SCAN", "program": "our DFT code", "energy_above_hull_meV_per_atom": 77, "magnetic_order": "none"}, "notes_on_the_results": {"notes": ["The remaining notes are on the crystal's structure and ground state.", "The crystal's relaxation moved far from the starting structure."]}, "run_times": {"this_property": ["Our DFT code, r²SCAN single point with Bader charges (14 atoms, 288 k-points): 27 s on 16 vCPUs (Intel Xeon)."]}}